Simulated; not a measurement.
{"series": "Adsorption of the hydrides of C, N, O and F on β-Si₃N₄(0001) with 6.0 F and 6.0 NH per nm²", "what_changes": "the element", "about": "These values are gathered from the members' own records, and the series may have further members that aren't given here. A pair of members is compared in the methods that have both. The methods disagree on it if two put it in opposite orders, each by more than any stated margin, and it's otherwise too close to tell if one is within that margin. Signs are counted likewise. A percentage is null where the mean size is within the margin. Agreement between methods doesn't show that they're right.", "quantities": [{"quantity": "adsorption energy, in eV", "methods_and_checks": ["Plane-wave PAW DFT, with one adsorbate in a periodic slab's cell. A learned potential proposed the poses, r²SCAN+rVV10 relaxed the best, and the other functionals took its lowest structure, which they relaxed again on metals and left as it was elsewhere, so another form may be lower in them. Each value is for the lowest structure found in which the adsorbate stays whole, counted from the clean slab and the free adsorbate, and is negative for binding. A member that reacted in every start, or in effect in its lowest structure, is missing. Reactions weren't searched for and no barrier was calculated, so a member with no remark on a lower product may be only metastable too. Members can also differ in their cell, as each one's coverage shows, and unlike surfaces in their slab's thickness and in how fully they're ended."], "members": [{"member": "CH4", "note": "0.7 per nm²; no bond to the surface; its class is unchecked against measurements", "r²SCAN+rVV10": -0.19, "rev-vdW-DF2": -0.14, "RPBE-D3": -0.18, "HSE06-D3": -0.18, "ωB97M-V": -0.19}, {"member": "NH3", "note": "0.7 per nm²; no bond to the surface; its class is unchecked against measurements", "r²SCAN+rVV10": -0.44, "rev-vdW-DF2": -0.39, "RPBE-D3": -0.41, "HSE06-D3": -0.42, "ωB97M-V": -0.44}, {"member": "H2O", "note": "0.7 per nm²; hydrogen-bonded; its class is unchecked against measurements", "r²SCAN+rVV10": -0.44, "rev-vdW-DF2": -0.38, "RPBE-D3": -0.38, "HSE06-D3": -0.39, "ωB97M-V": -0.42}, {"member": "HF", "note": "0.7 per nm²; hydrogen-bonded; its class is unchecked against measurements", "r²SCAN+rVV10": -0.39, "rev-vdW-DF2": -0.31, "RPBE-D3": -0.28, "HSE06-D3": -0.31, "ωB97M-V": -0.33}], "agreement": {"margin": 0.05, "all methods": {"on_each_member's_sign": {"agree": 4, "disagree": 0}, "on_each_pair's_order": {"agree": 3, "disagree": 0, "too_close_to_tell": 3}}, "rev-vdW-DF2 against r²SCAN+rVV10": {"on_each_member's_sign": {"agree": 4, "disagree": 0}, "on_each_pair's_order": {"agree": 3, "disagree": 0, "too_close_to_tell": 3}, "mean_difference": 0.06, "mean_absolute_difference_as_percent_of_the_mean_size": 16.4, "mean_absolute_difference_in_changes_between_members_as_percent_of_their_mean_size": 12.5}, "RPBE-D3 against r²SCAN+rVV10": {"on_each_member's_sign": {"agree": 4, "disagree": 0}, "on_each_pair's_order": {"agree": 3, "disagree": 0, "too_close_to_tell": 3}, "mean_difference": 0.0525, "mean_absolute_difference_as_percent_of_the_mean_size": 14.4, "mean_absolute_difference_in_changes_between_members_as_percent_of_their_mean_size": 41.2}, "HSE06-D3 against r²SCAN+rVV10": {"on_each_member's_sign": {"agree": 4, "disagree": 0}, "on_each_pair's_order": {"agree": 3, "disagree": 0, "too_close_to_tell": 3}, "mean_difference": 0.04, "mean_absolute_difference_as_percent_of_the_mean_size": 11.0, "mean_absolute_difference_in_changes_between_members_as_percent_of_their_mean_size": 30.0}, "ωB97M-V against r²SCAN+rVV10": {"on_each_member's_sign": {"agree": 4, "disagree": 0}, "on_each_pair's_order": {"agree": 3, "disagree": 0, "too_close_to_tell": 3}, "mean_difference": 0.02, "mean_absolute_difference_as_percent_of_the_mean_size": 5.5, "mean_absolute_difference_in_changes_between_members_as_percent_of_their_mean_size": 25.0}}}]}